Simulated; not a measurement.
{"property": "nucleation of a metal on a surface: a small cluster, flat against heaped", "metal": "Pd", "atoms": 4, "substrate": "Ru(0001)", "series": ["Pd clusters on Ru(0001), by the number of atoms", "Clusters of 4 atoms on Ru(0001), by the metal", "Clusters of 4 Pd atoms, by the substrate"], "slab": "The slab was cut from the bulk crystal, and its lowest 32 atoms are held. Its cell has 64 atoms.", "method": "Plane-wave PAW DFT, with a dipole correction, a 3×3 k-mesh and 0.15 eV of Gaussian smearing, from which the energies are extrapolated to none. r²SCAN+rVV10 (cutoff 450 eV) chose the structures. RPBE (420 eV) and PBEsol (420 eV) relaxed those again wherever they give a value, with no wider search. Each of these has its own lattice constant, with r²SCAN+rVV10's c/a. In the DFT code each final energy had a search for lower electronic states with collinear spins, which doesn't try every magnetic order. There is no spin–orbit, zero-point or thermal term, and no vibrations were calculated. The free atom is in each method's lowest state, which needn't be the real atom's.", "search": "The learned potentials PET-MAD-S v1.6.0 and PET-OMat-S v1.0.0 (with D3) relaxed 200 random, grown and altered starts, and any that split or came within 4.3 Å of its periodic image was dropped. r²SCAN+rVV10 at 450 eV on a 2×2 k-mesh shifted off Γ began to relax 16 of their low structures, and went on with 4, of which 3 had the full settings. A potential also chose some of the relaxations' steps, but every structure here ends on DFT's own forces (at most 0.06 eV/Å, or 0.08 in the other relaxed methods).", "definitions": "A cluster is heaped if an atom sits on top of others, or stands over 1.2 Å above one and clearly further from the slab, so an upright one counts. Any other is called flat, and can be tilted, puckered or even three-dimensional. Either may be a saddle. One under which a bond of the slab has parted counts apart, as reacted. Reactions, alloying and defects weren't searched for. But for their difference, the energies are of the lower of flat and heaped, and a positive binding is a gain.", "known_errors": "This method missed our own marks against measurements. In r²SCAN+rVV10, dimers' binding on metals had a median error of 47% (0.09 eV; always guessing the measured median gives 34%), too strong in 6 of 14, with the right sign in 10 of 11 changes over 0.1 eV. Lone atoms' binding, nearly all on metals, had a median error of 26% (0.53 eV; always guessing the measured median gives 15%), too strong in 21 of 26, with the right sign in 48 of 62 changes over 0.1 eV. Whether the flat cluster of six is the lower gave the observed wetting in 50 of 59 pairs, and wrongly said 'wets' in 9 and 'does not wet' in 0, while guessing that metals alone are wetted gets 50. No nitride, silica or passivated face was among these. A search of twice the effort from another seed, on 25 random pairs of this sort, ended over 0.1 eV lower for 8 of 129 structures and as much higher for 1 (by at most 1.2 eV, or 11% of that one's binding against free atoms). It found 6 forms that the first hadn't, and missed 3. With a denser mesh (and a metal one layer thicker) or a wider sheet, the binding per atom of 12 clusters of four against free atoms moved by at most 0.09 eV (2%). Heaped less flat moved by at most 0.11 eV (10% of its mean size), but for one case whose new search missed the lowest heap, by 2.0 eV.", "doubts": ["Bulk Pd is magnetic in r²SCAN+rVV10 and RPBE, which the real metal isn't.", "Some of these results are doubtful; see the notes after them."], "energies_eV": {"heaped less flat, for the whole cluster (positive if flat is lower)": {"r²SCAN+rVV10": 1.65, "RPBE": 1.31, "PBEsol": 1.61}, "binding per atom, against lone adatoms": {"r²SCAN+rVV10": 0.26, "RPBE": 0.16, "PBEsol": 0.28}, "binding of the last atom, against a lone adatom": {"r²SCAN+rVV10": 0.4, "RPBE": 0.23, "PBEsol": 0.42}, "energy per atom over the bulk metal": {"r²SCAN+rVV10": 0.07, "RPBE": -0.13, "PBEsol": 0.05}, "binding per atom, against free atoms": {"r²SCAN+rVV10": 4.37, "RPBE": 3.23, "PBEsol": 4.39}, "binding against two clusters, of 2 and 2 atoms": {"r²SCAN+rVV10": 0.59, "RPBE": 0.35, "PBEsol": 0.63}}, "agreement_on_the_sign": {"heaped less flat, for the whole cluster (positive if flat is lower)": "all 3 methods agree", "binding per atom, against lone adatoms": "all 3 methods agree"}, "structures_in_r²SCAN+rVV10": {"surface_cell_ang": [[10.79, 0.0], [5.39, 9.34]], "flat": {"shape": "planar", "raised_atoms": 0, "distances_between_neighbours_ang": [2.77, 2.77, 2.77, 2.77, 2.8], "each_atom's_nearest_in_the_slab_ang": ["Ru 2.61, Ru 2.64, Ru 2.65", "Ru 2.61, Ru 2.61, Ru 2.64", "Ru 2.61, Ru 2.64, Ru 2.65", "Ru 2.60, Ru 2.61, Ru 2.61"], "heights_over_the_clean_slab's_highest_atom_but_H_ang": [2.12, 2.1, 2.12, 2.08], "largest_move_of_a_slab_atom_but_H_ang": 0.05, "bader_charge_e": -0.59, "atoms'_Hirshfeld_moments_muB": [0.0, 0.0, 0.0, 0.0], "moment_of_the_cell_muB": 0.0, "work_function_eV": 4.54, "binding_within_the_cluster_lifted_off_and_frozen_eV": 5.76, "binding_of_that_frozen_cluster_to_the_slab_eV": 11.71, "distance_to_its_periodic_image_ang": 7.1, "atoms_from_its_middle_ang": ["Pd -0.70 -1.21 0.02", "Pd -2.07 1.19 0.00", "Pd 0.70 1.21 0.02", "Pd 2.07 -1.19 -0.03"], "nearest_slab_atoms_ang": ["Ru 3.42 -1.98 -2.11", "Ru -3.37 0.36 -2.10", "Ru -2.00 2.74 -2.10", "Ru 2.08 0.40 -2.10", "Ru 0.69 -2.00 -2.10", "Ru 0.71 2.74 -2.11", "Ru -2.01 -1.99 -2.11", "Ru -0.66 0.38 -2.09"]}, "heaped": {"shape": "three-dimensional", "raised_atoms": 1, "distances_between_neighbours_ang": [2.59, 2.59, 2.59, 2.88, 2.88, 2.88], "each_atom's_nearest_in_the_slab_ang": ["Ru 2.57, Ru 2.57, Ru 2.63", "Ru 2.57, Ru 2.57, Ru 2.63", "Ru 4.02", "Ru 2.57, Ru 2.57, Ru 2.63"], "heights_over_the_clean_slab's_highest_atom_but_H_ang": [2.06, 2.06, 4.04, 2.06], "largest_move_of_a_slab_atom_but_H_ang": 0.06, "bader_charge_e": -0.48, "atoms'_Hirshfeld_moments_muB": [0.0, 0.0, 0.0, 0.0], "moment_of_the_cell_muB": 0.0, "work_function_eV": 4.55, "binding_within_the_cluster_lifted_off_and_frozen_eV": 7.14, "binding_of_that_frozen_cluster_to_the_slab_eV": 8.68, "distance_to_its_periodic_image_ang": 7.9, "atoms_from_its_middle_ang": ["Pd 1.44 0.83 -0.50", "Pd 0.00 -1.66 -0.50", "Pd 0.00 0.00 1.49", "Pd -1.44 0.83 -0.50"], "nearest_slab_atoms_ang": ["Ru 2.75 -0.02 -2.54", "Ru -1.39 -2.38 -2.54", "Ru 1.36 2.39 -2.54", "Ru 1.39 -2.38 -2.54", "Ru -1.36 2.39 -2.54", "Ru -2.75 -0.02 -2.54", "Ru 0.00 0.00 -2.54"]}}, "lone_adatom": {"binding_against_the_free_atom_eV": {"r²SCAN+rVV10": 4.11, "RPBE": 3.07, "PBEsol": 4.11}, "in_r²SCAN+rVV10": {"each_atom's_nearest_in_the_slab_ang": ["Ru 2.58, Ru 2.58, Ru 2.58"], "heights_over_the_clean_slab's_highest_atom_but_H_ang": [2.03], "largest_move_of_a_slab_atom_but_H_ang": 0.05, "bader_charge_e": -0.16, "atoms'_Hirshfeld_moments_muB": [0.0], "moment_of_the_cell_muB": 0.0, "work_function_eV": 4.82}}, "free_atom's_unpaired_electrons": {"r²SCAN+rVV10": 0.0, "RPBE": 0.0, "PBEsol": 0.0}, "bulk_metal_cohesive_energy_eV": {"r²SCAN+rVV10": 4.44, "RPBE": 3.09, "PBEsol": 4.44}, "clean_slab_in_r²SCAN+rVV10": {"work_function_eV": 5.15}, "other_runs": "Those of the lone adatom, the clean slab and the other references are in this pair's record of two atoms, and each smaller cluster's in its own.", "notes_on_the_results": {"doubts": ["With 4 Pd a learned potential gave a lower structure that came too near its periodic image, such as an endless chain, so a larger cell may hold a lower and longer shape."]}, "run_times": ["search for a cluster's structures on the learned potential PET-MAD-S v1.6.0 (68 atoms): 228 s on 8 vCPUs (Intel Xeon).", "search for a cluster's structures on the learned potential PET-OMat-S v1.0.0 (68 atoms): 178 s on 8 vCPUs (Intel Xeon).", "r²SCAN+rVV10 points of a first look at a cluster (first steps chosen on PET-MAD-S v1.6.0, corrected to them), in the DFT code, 9 runs (68 atoms): 69 to 293 s each on 8 vCPUs (AMD EPYC, Intel Xeon).", "r²SCAN+rVV10 points of a first look at a cluster (first steps chosen on PET-OMat-S v1.0.0, corrected to them), in the DFT code, 7 runs (68 atoms): 74 to 252 s each on 8 vCPUs (AMD EPYC, Intel Xeon).", "r²SCAN+rVV10 points that relax a cluster, with the search for lower states (first steps chosen on PET-MAD-S v1.6.0, corrected to them), in the DFT code, 3 runs (68 atoms): 815 to 1,271 s each on 16 vCPUs (AMD EPYC, AMD EPYC 9R45, Intel Xeon).", "RPBE points that relax a cluster, with the search for lower states (first steps chosen on PET-MAD-S v1.6.0, corrected to them), in the DFT code, 2 runs (68 atoms): 292 to 462 s each on 16 vCPUs (Intel Xeon, Intel Xeon 6975P-C).", "PBEsol points that relax a cluster, with the search for lower states (first steps chosen on PET-MAD-S v1.6.0, corrected to them), in the DFT code, 2 runs (68 atoms): 256 to 496 s each on 16 vCPUs (AMD EPYC, AMD EPYC 9755).", "r²SCAN+rVV10 single points of a cluster lifted off its slab, with the search for lower states, in the DFT code, 2 runs (4 atoms): 103 to 296 s each on 8 vCPUs (AMD EPYC 9755)."]}